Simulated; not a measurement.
{"material": "Fm-3m Co₂MnSi(110) on R-3m NaHF₂(01-12)", "family": "metals on semiconductors and insulators", "design": {"substrate": "NaHF2", "film": "Co2MnSi", "fit": 1}, "method": "One abrupt interface between two stoichiometric slabs in vacuum, at 0 K, with the film strained to the substrate. Indices are on the axes of each space group's standard setting. Each crystal was relaxed beforehand in r²SCAN+rVV10 in VASP. The learned potential PET-MAD ranked its faces and endings, and with D3 chose the arrangement, and but for magnetic metals and some other magnets set the film's thinning and inner displacements and each slab's far face, which DFT holds as they are. r²SCAN+rVV10 in our DFT code (PAW, 480 eV, dipole correction) relaxed up to 6 Å on each side of the interface, and the same atoms of each slab alone, for up to three pairs of endings. The values are those of the pair with the highest work of separation less the cost of its two cuts, which is the potential's less what the bare slabs gain in DFT. Band edges are those of the unstrained bulk crystals in HSE06, plus any spin–orbit shift from r²SCAN in VASP, lined up by the atoms' potentials in each slab's middle, and followed to the interface along any field there.", "check_against_measurements": {"summary": "The barriers were compared with published measurements on 249 pairs, whatever face was measured and with a pair's two barriers related by its measured gap, and were 0.45 eV off for electrons and 0.53 for holes (root mean square), with the largest misses on wide gaps. Their differences between two substrates under one metal beat predicting none, though for electrons only narrowly without the gaps of over 5 eV, but those between two metals on one substrate didn't: they were 0.44 eV off against 0.38, though 70% of those measured at 0.2 eV or more had the right sign. The works were compared with those of 62 pairs, mostly from liquid drops on ceramics or glass and then raised by 28% (the median by which the solid metals' calculated surface energies exceed their liquids' measured surface tensions), and were 0.76 J/m² too high on average, most of all on nitrides, SiC and diamond, and their differences were worse than predicting none (1.04 against 0.54 J/m²). The dipole is unchecked. Where two metals' barriers were calculated to differ by 0.65 eV or more, the measured difference was typically a third of that, so a ranking of metals is the calculation's, and may not hold in real contacts. The 25 electron barriers that were calculated at 0.6 eV or less, with 1.5 eV or more for holes, were 0.5 eV too low on average. About a fifth of the library was added after this comparison: most of its magnets, ordered alloys and semimetals, every crystal of over 24 atoms, and those with Pr, Nd or a noble gas. Eleven electron barriers with those metals, seven of them Cr's, were then 0.77 eV off, or 0.43 without Cr on BN, which was 2.2 eV too low. Three more were stopped unfinished.", "properties": {"electron barrier": {"bar": "missed, with an error in a change of substrate of 0.63 eV, against a bar of 0.40 and 1.31 for predicting no change", "least_change_taken_as_resolved": "0.65 eV"}, "hole barrier": {"bar": "missed, with an error in a change of substrate of 0.80 eV, against a bar of 0.40 and 1.71 for predicting no change", "least_change_taken_as_resolved": "0.8 eV"}}, "failed": {"a barrier's change between two metals on one substrate": "an error of 0.44 eV, against a bar of 0.40 and 0.38 for predicting no change", "work of separation": "an error in a change of 1.04 J/m², against a bar of 0.45 and 0.54 for predicting no change"}}, "known_limit": "Against measurements of liquid metals on crystals with a gap, this method's works of separation did worse than predicting no change. They are those of ideal, clean faces, and can be many times the measured ones, above all on diamond, SiC and nitrides. Our DFT code often warns that a k-mesh, which is shifted off Γ, lacks the crystal's symmetry. For 107 bulk crystals with that warning, the HSE06 gaps were within 0.1 eV of VASP's. Its effect on the slabs is untested.", "warnings": ["Nothing tests how far the two crystals would react in time, or whether this interface could be grown. Other faces, endings or oxygen contents can give very different values."], "substrate": {"formula": "NaHF2", "space_group": "R-3m", "lattice_lengths_A": [3.359, 3.359, 13.72], "face": "(01-12)", "cells_in_the_ending": 1, "outer_planes_before_relaxing": "F, NaH at 0.4 Å, F at 0.9 Å, F at 2.7 Å", "on_the_relaxed_bare_face": "each element's outermost atom lies at a depth of 0.0 Å for F, 0.4 Å for H and 0.5 Å for Na", "hse06_gap_eV": 9.41, "r2scan_rvv10_gap_without_spin_orbit_coupling_eV": 7.84, "spin_orbit_coupling_included": false, "bare_ionisation_energy_eV": 9.85, "bare_electron_affinity_eV": 0.44}, "film": {"formula": "Co2MnSi", "space_group": "Fm-3m", "lattice_lengths_A": [5.573, 5.573, 5.573], "face": "(110)", "cells_in_the_ending": 1, "outer_planes_before_relaxing": "Co₂MnSi, Co₂MnSi at 2.0 Å", "on_the_relaxed_bare_face": "each element's outermost atom lies at a depth of 0.0 Å for Mn, 0.1 Å for Co and 0.2 Å for Si", "note": "The lattice lengths are the unstrained crystal's, and the bare levels the strained film's.", "bare_work_function_eV": 4.79}, "fit": "3 cells of Co₂MnSi(110) on 4 of NaHF₂(01-12), with [1-1-2] along [2-1-10], in 66.7 Å² and 184 atoms; the film is strained by +2.9% and −1.6% in the plane and −0.7% along its normal", "values": {"electron_barrier_eV": 3.49, "hole_barrier_eV": 5.92, "work_of_separation_J_per_m2": 0.35, "shortest_distance_across_A": 2.11, "interface_dipole_eV": 0.86}, "standard_errors": {}, "definitions": {"electron_barrier_eV": "The substrate's conduction edge less the Fermi level.", "hole_barrier_eV": "The Fermi level less the substrate's valence edge.", "work_of_separation_J_per_m2": "The energy to part the interface into two relaxed slabs, with the film still strained.", "shortest_distance_across_A": "The shortest distance between an atom of the substrate and one of the film.", "interface_dipole_eV": "How far joining raises the film's levels against the substrate's, from where a common vacuum level puts them."}, "search": ["the learned potential PET-MAD, with D3's dispersion, relaxed 32 placings, and has a work of separation of 0.36 J/m² for this one", "NaHF₂ ends, before relaxing and in one cell of its face, in F, NaH at 0.4 Å, F at 0.9 Å, F at 2.7 Å", "Co₂MnSi ends, before relaxing and in one cell of its face, in Co₂MnSi, Co₂MnSi at 2.0 Å", "the potential has no spin, and was given Ni in place of Co", "in the search, ferromagnetic Co₂MnSi kept its bulk's structure throughout"], "other_endings": [], "bonding": "shortest distance across 2.11 Å (Mn–F, the film's atom first); contacts within 1.17 times their covalent radii and 0.7 Å of both atoms' shortest: Mn–F 1.5 per nm² at 2.11 Å, Co–Na 3.0 per nm² at 3.23–3.26 Å, Mn–Na 1.5 per nm² at 3.35 Å", "structure": {"cell_A": [[6.718, 0.0, 0.0], [0.0, 9.935, 0.0], [0.0, 0.0, 43.2]], "symbols": "F Na H F F Na H F F Na H F F Na H F F Na H F F Na H F F Na H F F Na H F F Na H F F Na H F F Na H F F Na H F F Na H F F Na H F F Na H F F Na H F F Na H F F Na H F F Na H F F Na H F F Na H F F Na H F F Na H F F Na H F F Na H F F Na H F F Na H F F Na H F Co Co Mn Si Co Co Mn Si Co Co Mn Si Co Co Mn Si Co Co Mn Si Co Co Mn Si Co Co Mn Si Co Co Mn Si Co Co Mn Si Co Co Mn Si Co Co Mn Si Co Co Mn Si Co Co Mn Si Co Co Mn Si Co Co Mn Si Co Co Mn Si Co Co Mn Si Co Co Mn Si", "substrate_atoms": 112, "positions_from_the_learned_potential_A": [[1.68, 1.58, 6.89], [3.36, 2.96, 7.33], [1.68, 0.56, 7.25], [1.68, 4.42, 7.66], [3.36, 2.78, 9.57], [1.68, 4.23, 9.97], [3.36, 1.74, 10.01], [3.36, 0.69, 10.44], [1.68, 3.95, 12.25], [3.36, 0.42, 12.7], [1.68, 2.91, 12.7], [1.68, 1.86, 13.14], [3.36, 0.12, 14.93], [1.68, 1.56, 15.37], [3.36, 4.04, 15.37], [0.0, 3.0, 15.82], [1.68, 1.26, 17.61], [3.36, 2.7, 18.05], [1.68, 0.21, 18.05], [1.68, 4.13, 18.5], [3.31, 2.44, 20.32], [1.64, 3.91, 20.74], [3.37, 1.41, 20.79], [0.03, 0.37, 21.22], [1.57, 3.73, 23.01], [0.08, 0.18, 23.46], [1.67, 2.63, 23.36], [1.77, 1.58, 23.66], [1.68, 6.55, 6.89], [3.36, 7.92, 7.33], [1.68, 5.53, 7.25], [1.68, 9.38, 7.66], [3.36, 7.75, 9.57], [1.68, 9.2, 9.97], [3.36, 6.71, 10.01], [3.36, 5.66, 10.44], [1.68, 8.92, 12.25], [3.36, 5.39, 12.7], [1.68, 7.88, 12.7], [1.68, 6.83, 13.14], [3.36, 5.09, 14.93], [1.68, 6.53, 15.37], [3.36, 9.01, 15.37], [0.0, 7.97, 15.82], [1.68, 6.23, 17.61], [3.36, 7.66, 18.05], [1.68, 5.18, 18.05], [1.68, 9.1, 18.5], [3.4, 7.4, 20.34], [1.73, 8.88, 20.78], [3.38, 6.36, 20.77], [6.64, 5.31, 21.14], [1.79, 8.7, 23.08], [6.61, 5.14, 23.37], [1.67, 7.59, 23.39], [1.57, 6.53, 23.66], [5.04, 1.58, 6.89], [6.72, 2.96, 7.33], [5.04, 0.56, 7.25], [5.04, 4.42, 7.66], [6.72, 2.78, 9.57], [5.04, 4.23, 9.97], [6.72, 1.74, 10.01], [6.72, 0.69, 10.44], [5.04, 3.95, 12.25], [6.72, 0.42, 12.7], [5.04, 2.91, 12.7], [5.04, 1.86, 13.14], [6.72, 0.12, 14.93], [5.04, 1.56, 15.37], [6.72, 4.04, 15.37], [3.36, 3.0, 15.82], [5.04, 1.26, 17.61], [6.72, 2.7, 18.05], [5.04, 0.21, 18.05], [5.04, 4.13, 18.5], [6.69, 2.45, 20.32], [4.99, 3.86, 20.74], [0.0, 1.41, 20.76], [3.44, 0.38, 21.25], [4.97, 3.5, 23.21], [3.47, 0.18, 23.52], [5.06, 2.64, 23.8], [5.17, 1.54, 24.42], [5.04, 6.55, 6.89], [6.72, 7.92, 7.33], [5.04, 5.53, 7.25], [5.04, 9.38, 7.66], [6.72, 7.75, 9.57], [5.04, 9.2, 9.97], [6.72, 6.71, 10.01], [6.72, 5.66, 10.44], [5.04, 8.92, 12.25], [6.72, 5.39, 12.7], [5.04, 7.88, 12.7], [5.04, 6.83, 13.14], [6.72, 5.09, 14.93], [5.04, 6.53, 15.37], [6.72, 9.01, 15.37], [3.36, 7.97, 15.82], [5.04, 6.23, 17.61], [6.72, 7.66, 18.05], [5.04, 5.18, 18.05], [5.04, 9.1, 18.5], [0.04, 7.42, 20.33], [5.08, 8.86, 20.76], [6.7, 6.37, 20.74], [3.34, 5.3, 21.2], [5.13, 8.73, 23.07], [3.25, 5.11, 23.45], [5.03, 7.59, 23.31], [4.93, 6.51, 23.47], [1.84, 9.0, 36.31], [6.32, 0.72, 36.31], [1.84, 1.55, 36.31], [6.32, 3.2, 36.31], [0.72, 2.37, 34.35], [2.96, 0.72, 34.35], [5.2, 1.55, 34.35], [0.72, 9.83, 34.35], [1.84, 9.0, 32.4], [6.32, 0.72, 32.4], [1.84, 1.55, 32.4], [6.32, 3.2, 32.4], [0.72, 2.37, 30.44], [2.96, 0.72, 30.44], [5.2, 1.55, 30.44], [0.72, 9.83, 30.44], [1.84, 9.0, 28.49], [6.32, 0.72, 28.49], [1.84, 1.55, 28.49], [6.32, 3.2, 28.49], [0.72, 2.37, 26.53], [2.96, 0.72, 26.53], [5.2, 1.55, 26.53], [0.72, 9.83, 26.53], [4.08, 2.37, 36.31], [1.84, 4.03, 36.31], [4.08, 4.86, 36.31], [1.84, 6.51, 36.31], [2.96, 5.69, 34.35], [5.2, 4.03, 34.35], [0.72, 4.86, 34.35], [2.96, 3.2, 34.35], [4.08, 2.37, 32.4], [1.84, 4.03, 32.4], [4.08, 4.86, 32.4], [1.84, 6.51, 32.4], [2.96, 5.69, 30.44], [5.2, 4.03, 30.44], [0.72, 4.86, 30.44], [2.96, 3.2, 30.44], [4.08, 2.37, 28.49], [1.84, 4.03, 28.49], [4.08, 4.86, 28.49], [1.84, 6.51, 28.49], [2.96, 5.69, 26.53], [5.2, 4.03, 26.53], [0.72, 4.86, 26.53], [2.96, 3.2, 26.53], [6.32, 5.69, 36.31], [4.08, 7.34, 36.31], [6.32, 8.17, 36.31], [4.08, 9.83, 36.31], [5.2, 9.0, 34.35], [0.72, 7.34, 34.35], [2.96, 8.17, 34.35], [5.2, 6.51, 34.35], [6.32, 5.69, 32.4], [4.08, 7.34, 32.4], [6.32, 8.17, 32.4], [4.08, 9.83, 32.4], [5.2, 9.0, 30.44], [0.72, 7.34, 30.44], [2.96, 8.17, 30.44], [5.2, 6.51, 30.44], [6.32, 5.69, 28.49], [4.08, 7.34, 28.49], [6.32, 8.17, 28.49], [4.08, 9.83, 28.49], [5.2, 9.0, 26.53], [0.72, 7.34, 26.53], [2.96, 8.17, 26.53], [5.2, 6.51, 26.53]], "relaxed_positions_A": [[1.68, 1.58, 6.89], [3.36, 2.96, 7.33], [1.68, 0.56, 7.25], [1.68, 4.42, 7.66], [3.36, 2.78, 9.57], [1.68, 4.23, 9.97], [3.36, 1.74, 10.01], [3.36, 0.69, 10.44], [1.68, 3.95, 12.25], [3.36, 0.42, 12.7], [1.68, 2.91, 12.7], [1.68, 1.86, 13.14], [3.36, 0.12, 14.93], [1.68, 1.56, 15.37], [3.36, 4.04, 15.37], [0.0, 3.0, 15.82], [1.68, 1.26, 17.61], [3.36, 2.7, 18.05], [1.68, 0.21, 18.05], [1.68, 4.13, 18.5], [3.3, 2.42, 20.31], [1.62, 3.86, 20.73], [3.36, 1.38, 20.76], [0.04, 0.35, 21.22], [1.54, 3.67, 22.98], [0.1, 0.11, 23.48], [1.66, 2.57, 23.38], [1.77, 1.54, 23.71], [1.68, 6.55, 6.89], [3.36, 7.92, 7.33], [1.68, 5.53, 7.25], [1.68, 9.38, 7.66], [3.36, 7.75, 9.57], [1.68, 9.2, 9.97], [3.36, 6.71, 10.01], [3.36, 5.66, 10.44], [1.68, 8.92, 12.25], [3.36, 5.39, 12.7], [1.68, 7.88, 12.7], [1.68, 6.83, 13.14], [3.36, 5.09, 14.93], [1.68, 6.53, 15.37], [3.36, 9.01, 15.37], [0.0, 7.97, 15.82], [1.68, 6.23, 17.61], [3.36, 7.66, 18.05], [1.68, 5.18, 18.05], [1.68, 9.1, 18.5], [3.4, 7.38, 20.32], [1.73, 8.85, 20.77], [3.36, 6.33, 20.76], [6.64, 5.28, 21.13], [1.79, 8.64, 23.02], [6.6, 5.1, 23.38], [1.65, 7.54, 23.4], [1.53, 6.5, 23.74], [5.04, 1.58, 6.89], [6.72, 2.96, 7.33], [5.04, 0.56, 7.25], [5.04, 4.42, 7.66], [6.72, 2.78, 9.57], [5.04, 4.23, 9.97], [6.72, 1.74, 10.01], [6.72, 0.69, 10.44], [5.04, 3.95, 12.25], [6.72, 0.42, 12.7], [5.04, 2.91, 12.7], [5.04, 1.86, 13.14], [6.72, 0.12, 14.93], [5.04, 1.56, 15.37], [6.72, 4.04, 15.37], [3.36, 3.0, 15.82], [5.04, 1.26, 17.61], [6.72, 2.7, 18.05], [5.04, 0.21, 18.05], [5.04, 4.13, 18.5], [6.66, 2.42, 20.3], [4.98, 3.85, 20.74], [-0.01, 1.38, 20.76], [3.44, 0.36, 21.22], [4.93, 3.51, 23.1], [3.46, 0.12, 23.49], [5.03, 2.64, 23.64], [5.16, 1.53, 24.29], [5.04, 6.55, 6.89], [6.72, 7.92, 7.33], [5.04, 5.53, 7.25], [5.04, 9.38, 7.66], [6.72, 7.75, 9.57], [5.04, 9.2, 9.97], [6.72, 6.71, 10.01], [6.72, 5.66, 10.44], [5.04, 8.92, 12.25], [6.72, 5.39, 12.7], [5.04, 7.88, 12.7], [5.04, 6.83, 13.14], [6.72, 5.09, 14.93], [5.04, 6.53, 15.37], [6.72, 9.01, 15.37], [3.36, 7.97, 15.82], [5.04, 6.23, 17.61], [6.72, 7.66, 18.05], [5.04, 5.18, 18.05], [5.04, 9.1, 18.5], [0.04, 7.4, 20.32], [5.08, 8.83, 20.78], [6.7, 6.34, 20.73], [3.3, 5.27, 21.17], [5.13, 8.69, 23.07], [3.21, 5.07, 23.44], [5.0, 7.52, 23.27], [4.89, 6.46, 23.41], [1.88, 9.0, 36.42], [6.36, 0.72, 36.42], [1.88, 1.55, 36.42], [6.36, 3.21, 36.42], [0.76, 2.38, 34.46], [3.0, 0.72, 34.46], [5.24, 1.55, 34.46], [0.76, 9.83, 34.46], [1.88, 9.0, 32.51], [6.36, 0.72, 32.51], [1.88, 1.55, 32.51], [6.36, 3.21, 32.51], [0.76, 2.4, 30.54], [3.0, 0.71, 30.54], [5.24, 1.55, 30.54], [0.76, 9.84, 30.53], [1.9, 9.01, 28.6], [6.33, 0.73, 28.55], [1.88, 1.55, 28.59], [6.36, 3.2, 28.52], [0.85, 2.37, 26.58], [2.91, 0.73, 26.62], [5.24, 1.55, 26.39], [0.75, 9.79, 26.73], [4.12, 2.38, 36.42], [1.88, 4.03, 36.42], [4.12, 4.86, 36.42], [1.88, 6.52, 36.42], [3.0, 5.69, 34.46], [5.24, 4.03, 34.46], [0.76, 4.86, 34.46], [3.0, 3.21, 34.46], [4.12, 2.38, 32.51], [1.88, 4.03, 32.51], [4.12, 4.86, 32.51], [1.88, 6.52, 32.51], [3.0, 5.7, 30.55], [5.25, 4.01, 30.54], [0.76, 4.86, 30.56], [3.01, 3.2, 30.54], [4.16, 2.36, 28.55], [1.88, 4.03, 28.61], [4.13, 4.86, 28.61], [1.88, 6.52, 28.55], [3.06, 5.65, 26.64], [5.2, 4.12, 26.6], [0.77, 4.86, 26.6], [3.01, 3.24, 26.74], [6.36, 5.69, 36.42], [4.12, 7.35, 36.42], [6.36, 8.17, 36.42], [4.12, 9.83, 36.42], [5.24, 9.0, 34.46], [0.76, 7.35, 34.46], [3.0, 8.17, 34.46], [5.24, 6.52, 34.46], [6.36, 5.69, 32.51], [4.12, 7.35, 32.51], [6.36, 8.17, 32.51], [4.12, 9.83, 32.51], [5.24, 9.02, 30.54], [0.77, 7.33, 30.55], [3.0, 8.17, 30.55], [5.24, 6.52, 30.55], [6.38, 5.69, 28.6], [4.11, 7.34, 28.6], [6.36, 8.17, 28.59], [4.13, 9.83, 28.53], [5.3, 8.93, 26.61], [0.72, 7.35, 26.59], [3.01, 8.17, 26.57], [5.25, 6.52, 26.7]], "largest_force_eV_per_A": 0.101}, "run_times": ["structure search with the learned potential PET-MAD and D3 (184 atoms): 522 s on 16 vCPUs (AMD EPYC).", "r²SCAN+rVV10 potentials and edges of a bulk crystal in our DFT code (4 atoms): 4 s on 16 vCPUs (AMD EPYC).", "HSE06 band edges of a bulk crystal in our DFT code (4 atoms): 9 s on 16 vCPUs (Intel Xeon).", "r²SCAN+rVV10 relaxation of a slab in our DFT code, 4 runs (72 to 184 atoms): 114 to 3,912 s each on 16 vCPUs (Intel Xeon).", "r²SCAN+rVV10 single point of a slab in our DFT code (184 atoms): 873 s on 60 vCPUs (Intel Xeon).", "r²SCAN+rVV10 single point of a slab in our DFT code, 2 runs (72 to 112 atoms): 111 to 265 s each on 16 vCPUs (Intel Xeon)."]}